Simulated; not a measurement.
{"material": "amorphous As₄₀Si₇Se₃₂.₃Te₂₀.₇", "family": "chalcogenide glasses", "design": {"Ge": 0, "As": 40, "Sb": 0, "Si": 7, "Ga": 0, "chalcogens": {"Se": 61, "Te": 39}}, "nominal_atomic_percent": {"As": 40, "Si": 7, "Se": 32.33, "Te": 20.67}, "method": "One small cell of this glass, which a learned potential quenched from the melt. r²SCAN-D3 in the DFT code relaxed the atoms without spin, in a cell whose volume the potential had set, and HSE06 was run on the result. A gap lies between a cell's highest filled and lowest empty levels at Γ. The gap without tail states leaves about four orbitals per hundred atoms out of each band. The formation energy is from the elements' crystals, with no correction. The quench is many orders of magnitude faster than any real melt's, and the glass has no hydrogen or pores, so a deposited film may be denser or lighter. This composition may crystallise or unmix when it is really melted. In tests r²SCAN-D3 lowered the potential's resting cells by 20 to 75 meV/atom, so the potential's structures are approximate.", "check_against_measurements": "None of these values has been checked against measurements.", "atoms_in_the_cell": {"As": 32, "Se": 26, "Si": 5, "Te": 17}, "shows_crystalline_order": false, "formation_energy_ev_per_atom": -0.012, "r2scan_gap_ev": 0.771, "r2scan_gap_without_tail_states_ev": 1.316, "hse06_gap_ev": 1.146, "hse06_gap_without_tail_states_ev": 1.735, "relaxation": {"converged": true, "steps": 22, "energy_change_ev": -2.101, "largest_force_left_ev_per_angstrom": 0.054}, "structure_from_the_learned_potential": {"cubic_cell_side_angstrom": 13.612, "positions_angstrom": {"As": [[7.695, 2.625, 9.891], [1.649, 11.375, 6.51], [13.335, 8.33, 1.811], [4.37, 7.086, 5.153], [12.22, 12.868, 8.138], [11.119, 2.493, 10.229], [3.542, 2.81, 10.682], [8.809, 10.936, 13.082], [3.662, 12.0, 5.205], [1.233, 1.736, 1.904], [11.85, 13.131, 0.929], [8.019, 13.198, 12.384], [12.428, 11.792, 2.96], [5.162, 11.829, 7.198], [7.608, 6.373, 10.774], [13.159, 7.872, 6.445], [1.149, 11.58, 2.05], [11.208, 1.944, 2.929], [4.168, 3.471, 3.184], [3.224, 0.832, 5.208], [8.809, 9.742, 9.528], [6.437, 8.797, 2.683], [7.591, 2.074, 2.927], [11.317, 9.739, 2.036], [9.777, 6.119, 9.588], [0.665, 13.408, 0.409], [8.849, 10.661, 5.779], [12.534, 5.131, 3.155], [10.525, 6.264, 2.192], [4.323, 12.97, 11.444], [7.174, 7.935, 8.807], [3.59, 0.63, 9.446]], "Se": [[7.116, 7.969, 0.478], [6.267, 6.643, 3.753], [4.083, 5.865, 13.233], [10.314, 8.276, 10.678], [4.207, 1.026, 3.02], [13.4, 4.963, 8.782], [4.774, 5.257, 6.668], [0.138, 1.131, 8.096], [5.205, 1.669, 6.472], [6.67, 13.249, 0.809], [0.657, 12.108, 10.745], [4.146, 9.093, 11.824], [6.314, 4.602, 9.82], [0.184, 8.666, 8.628], [6.527, 12.43, 10.623], [3.234, 6.366, 9.414], [0.889, 9.862, 0.362], [10.272, 9.987, 7.617], [9.387, 2.57, 1.45], [11.848, 7.107, 0.342], [4.119, 9.008, 1.984], [0.795, 7.056, 11.827], [8.725, 6.706, 7.492], [9.24, 3.038, 11.678], [11.224, 3.735, 4.584], [10.588, 8.141, 3.756]], "Si": [[4.866, 7.983, 0.079], [1.258, 0.456, 10.004], [3.067, 7.088, 11.575], [0.959, 6.72, 9.576], [5.437, 3.591, 5.27]], "Te": [[10.951, 0.147, 5.95], [0.355, 0.888, 4.208], [7.961, 3.7, 4.984], [0.813, 5.542, 6.315], [8.507, 11.767, 1.947], [4.822, 1.651, 12.679], [9.631, 3.087, 8.141], [3.258, 10.431, 8.353], [6.415, 9.692, 6.26], [1.168, 9.304, 4.927], [11.418, 11.153, 12.809], [8.343, 13.133, 6.513], [12.766, 3.302, 1.156], [10.603, 13.52, 10.125], [1.114, 2.418, 11.645], [6.155, 3.763, 1.515], [2.31, 6.065, 3.827]]}}, "structure_relaxed_by_dft": {"cubic_cell_side_angstrom": 13.612, "positions_angstrom": {"As": [[7.637, 2.57, 9.807], [1.896, 11.574, 6.649], [13.363, 8.277, 1.799], [4.39, 7.4, 5.02], [12.395, 12.597, 8.753], [10.916, 2.129, 10.598], [3.845, 2.451, 11.374], [8.705, 10.867, 0.033], [3.979, 12.379, 5.569], [1.302, 1.619, 1.667], [12.027, 13.074, 1.016], [7.639, 13.033, 12.899], [13.109, 11.921, 3.027], [5.459, 11.727, 7.456], [7.574, 6.313, 10.756], [13.263, 8.469, 5.915], [1.627, 11.63, 1.813], [11.343, 1.654, 3.242], [4.312, 3.615, 3.347], [3.428, 1.177, 5.834], [8.532, 9.704, 9.692], [6.507, 8.74, 2.235], [7.592, 2.094, 3.184], [11.284, 9.661, 2.238], [9.836, 6.113, 9.696], [0.749, 13.339, 0.152], [9.024, 10.781, 5.771], [12.738, 4.915, 2.837], [10.777, 5.827, 1.499], [3.902, 12.418, 11.667], [7.084, 7.796, 8.794], [3.662, 0.482, 9.799]], "Se": [[6.916, 7.496, 0.169], [6.256, 6.798, 3.65], [3.27, 6.06, 13.17], [10.186, 8.373, 10.748], [4.18, 1.221, 3.555], [12.686, 5.635, 8.323], [4.769, 5.606, 6.584], [13.464, 1.125, 8.268], [5.468, 2.085, 6.804], [6.566, 12.939, 1.459], [0.406, 12.218, 10.583], [4.322, 8.812, 11.363], [6.299, 4.529, 9.7], [0.245, 9.129, 8.166], [6.197, 11.697, 11.437], [2.677, 6.164, 9.24], [0.926, 9.809, 0.344], [10.056, 10.141, 7.846], [9.473, 2.363, 1.786], [12.324, 6.927, 0.062], [4.236, 9.228, 1.541], [0.558, 7.988, 11.259], [8.869, 6.729, 7.595], [8.955, 2.868, 11.814], [11.793, 3.594, 4.603], [9.905, 7.784, 2.68]], "Si": [[4.711, 7.86, 13.397], [1.283, 0.635, 10.008], [2.7, 7.2, 11.256], [0.537, 7.053, 9.142], [5.677, 3.882, 5.387]], "Te": [[11.019, 0.228, 5.644], [0.557, 0.485, 4.015], [8.164, 3.979, 5.018], [0.76, 6.048, 5.834], [8.772, 11.824, 2.478], [4.341, 0.769, 13.4], [9.827, 2.995, 8.354], [3.425, 10.233, 8.261], [6.579, 9.867, 5.939], [1.607, 9.781, 4.706], [11.33, 10.827, 13.314], [8.343, 13.31, 5.881], [12.755, 3.019, 0.971], [10.26, 13.184, 10.232], [1.239, 2.721, 11.423], [6.179, 3.578, 1.548], [2.353, 6.534, 3.556]]}}, "run_times": ["a learned potential's quench at 0.5 K/ps in LAMMPS, 4 melts to a run, 4 runs (399 to 401 atoms): 6,733 to 7,931 s each on 4 vCPUs (AMD EPYC).", "a learned potential's quench of 6 small cells in LAMMPS (81 atoms): 302 s on 4 vCPUs (AMD EPYC).", "r²SCAN-D3 relaxation, 6 runs (79 to 81 atoms): 225 to 524 s each on 16 vCPUs (AMD EPYC).", "r²SCAN-D3 single point, 6 runs (79 to 81 atoms): 11 to 47 s each on 16 vCPUs (AMD EPYC, Intel Xeon).", "HSE06 single point, 6 runs (79 to 81 atoms): 36 to 51 s each on 16 vCPUs (AMD EPYC, Intel Xeon)."]}